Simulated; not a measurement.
{"what": "One Ar atom of 25 eV hits bare Si(100), with buckled dimers (p(2×2)), after adding 13.5 Cl per nm², along the normal, as an ion from a plasma would", "aimed_at": "point 1 of an evenly scattered sequence", "series": "Other records change one of the energy, the projectile, the angle, the aim and the surface.", "method": "Born–Oppenheimer dynamics on r²SCAN forces from plane-wave PAW DFT in VASP, at a cutoff of 400 eV, with the PAW files Si_GW, H_GW, Cl_h and Ar_GW, the Γ point, Gaussian smearing of 0.08 eV and no dipole correction. Our script moved the atoms by velocity Verlet, with a varying time step. The slab was relaxed in r²SCAN, to forces of 0.04 eV/Å, and starts at rest, with no thermal or zero-point motion. The Ar arrives as a neutral atom with 25 eV far from the surface, and stands for an ion that has been neutralised on its way in. The atoms at the slab's back are on weak springs, with friction and a mass of at least 16 daltons, so that they take up the shock as a deep solid would. Atoms over 6.1 Å to the side of the first contact have a weaker friction, which takes up what would have spread sideways, unless the projectile has touched them or they're off their sites. Spin-polarised states are tried as atoms come loose. They're also tried every 70 steps while a bond is broken. From 702 fs on, up to 32 more trials come every four steps while a recoil of B, C, N, O, S, Se, Mo or W that has been torn from its bonds has no moment, or has come back with a high spin (when a lower one is tried), and up to 20 of them every ten steps while a bond is broken and there's no spin. A torn recoil counts as loose. If a trial's state is lower, and the atom or group that gains the moment is loose, that gets the difference back as motion, having been pulled back by too high a state. Otherwise the difference is lost. Whatever comes clear of the slab is taken out of the cell, and its energy is corrected for the rest of its way by calculating it and the slab apart. The run ends 60 fs after the last atom had 1 eV or was on its way out, or at a limit of time or steps. It goes on for up to 510 fs after the hardest collision while a halogen, or a projectile heavier than He, is driven in and most of the energy is potential, since it may then rebound. This one reached its limit at 702 fs, and was continued while something was on its way out, for up to half as long again. If a bond has changed, an atom other than H is over 2 Å from its place, or the slab has gained or lost an atom, it's then relaxed with its back held, which is a sudden quench.", "surface": "The slab was cut from the bulk crystal, with 7 atomic layers and an H-capped back. The lowest 2 layers and their H are held. The p(2×2) buckling stands in for the real face's closely related c(4×2). The modified layer is the lowest of 16,588 structures that a search on learned potentials tried, of which r²SCAN+rVV10 in our DFT code relaxed and ranked the best. It needn't be the form that a plasma leaves. For this impact it was repeated sideways, to 2 times the area. The cell is Si₁₁₂Cl₃₂H₃₂, over 236 Å², and 14.7 Å thick. Here only 64 atoms count as its back, and the rest are free. Before the impact, as judged by distance, 32 of the cell's 32 Cl atoms are already bonded to the host (as 8 SiCl, 6 SiCl₂ and 4 SiCl₃).", "known_errors": "This is one trajectory, and no yield or mean. The first collision changes smoothly with the aim and the energy, but what leaves and what damage stays can change wholly with a shift of a few tenths of an Å, as a real surface's vibrations would bring. The surface is undamaged, where one under a plasma is soon disordered. The electrons stay in their ground state, so an ion's neutralisation energy and any heating of the electrons are left out. Along the part of its path that lies no more than 1 Å outside the slab, Lindhard and Scharff's formula puts the projectile's loss to them at 3.8 eV (15% of its energy), which is only a rough guide for so slow an atom. The usual cells' sizes and frictions were tested with the learned potential NEP89 and a ZBL repulsion, on 780 impacts of Ar at 25 to 75 eV on 13 surfaces, against cells of about 800 to 1,500 atoms, which for the amorphous ones were wider but no deeper. The projectile's fate was the same in 97%, and the energy that it kept differed by a mean 0.4% of the impact's. Where either cell lost an atom off its top, both lost as many in about 70%. The counts of broken bonds differed by 28% of their mean. This sort of impact hasn't been checked against measurements.", "doubts": ["Some of these results are doubtful; see the notes after them."], "depths": "Depths count down from the host's top, which is the highest atom of its own elements in the slab at rest, outside any loose molecule, and are negative above that. Bonds are judged by distance.", "first_atoms_near_the_line_of_flight_in_r²SCAN": [{"atom": "Cl", "depth_Å": 2.72, "off_the_line_by_Å": 1.76, "bonded_to": "1 Si", "its_shortest_bond_Å": 2.05, "Bader_charge_e": -0.73}, {"atom": "Si", "depth_Å": 7.71, "off_the_line_by_Å": 1.5, "bonded_to": "4 Si", "its_shortest_bond_Å": 2.36}, {"atom": "Si", "depth_Å": 9.17, "off_the_line_by_Å": 0.37, "bonded_to": "4 Si", "its_shortest_bond_Å": 2.34}, {"atom": "Si", "depth_Å": 10.53, "off_the_line_by_Å": 1.91, "bonded_to": "4 Si", "its_shortest_bond_Å": 2.35}], "outcome_in_r²SCAN": "The Ar is reflected, and keeps 0.93 eV (3.7% of its energy). Nothing else leaves within 732 fs. No bond is left broken or new.", "the_trajectory_in_r²SCAN": {"fs": 732, "steps": 283, "the_projectile's_greatest_depth_Å": 7.22, "its_closest_approaches_Å": {"Cl": 2.03, "Si": 1.91}, "what_came_clear": [{"what": "Ar", "through": "the top", "clear_after_fs": 732, "kinetic_energy_far_away_eV": 0.93, "degrees_from_the_normal": 28, "turned_by_degrees": 152, "cost_of_the_rest_of_its_way_when_taken_out_eV": 0.01}], "greatest_kinetic_energy_of_one_of_the_slab's_atoms_eV": {"Si": {"in_the_trajectory": 3.04, "from_a_head-on_collision_of_two_free_atoms": 24.24}, "Cl": {"in_the_trajectory": 1.71, "from_a_head-on_collision_of_two_free_atoms": 24.91}}, "where_the_energy_is_at_the_end_eV": {"the_motion_of_all_that_left": 0.93, "the_motion_of_all_that_stayed": 4.75, "potential_energy": 5.97, "taken_up_by_friction": 13.01, "lost_by_the_total's_error": 0.33}, "some_steps": {"columns": ["fs", "the projectile's depth, Å", "its kinetic energy, eV", "its nearest atom, Å", "the slab's kinetic energy, eV", "the potential energy, eV"], "rows": [[1.2, -2.76, 25.02, "Cl 3.69", 0.0, -0.02], [7.1, -2.11, 24.95, "Cl 3.21", 0.0, 0.06], [13.0, -1.46, 24.52, "Cl 2.79", 0.0, 0.49], [19.1, -0.81, 23.27, "Cl 2.47", 0.05, 1.69], [25.3, -0.16, 21.48, "Cl 2.25", 0.36, 3.19], [31.7, 0.49, 20.6, "Cl 2.25", 1.02, 3.4], [38.3, 1.14, 20.29, "Cl 2.37", 1.46, 3.25], [44.9, 1.78, 18.22, "Cl 2.06", 1.98, 4.79], [108.5, 6.61, 4.85, "Si 1.91", 6.14, 13.88], [257.7, 4.06, 2.6, "Si 2.57", 9.16, 9.81], [452.7, 0.68, 0.39, "Cl 2.69", 6.46, 9.64], [725.7, -2.7, 0.95, "Cl 4.02", 4.59, 6.22]]}}, "the_hardest_collision": {"about": "The step with the greatest force on the projectile, before anything had left. Its potential energy counts from the slab at rest and the projectile far away, and is a single point in each method on r²SCAN's structures. ", "fs": 108.5, "depth_Å": 6.61, "nearest_atom": "Si", "distance_Å": 1.91, "r²SCAN_force_eV_per_Å": 11.8, "the_projectile's_kinetic_energy_eV": 4.85, "potential_energy_eV": {"r²SCAN": 13.87, "r²SCAN+rVV10": 13.61, "PBEsol": 12.26, "RPBE": 14.23}, "the_methods'_spread": "1.97 eV, which is 8% of the impact's energy"}, "starting_structure": {"about": "36 atoms at and beneath the first contact, relaxed in r²SCAN. All places are in Cartesian Å, with x and y from the aim, and z from the host's top. The line of flight crosses x = y = 0 at z = 3.88.", "cell": [[10.872, 10.872, 0.0], [-10.872, 10.872, 0.0], [0.0, 0.0, 28.7]], "r²SCAN_gap_on_these_k-points_eV": 1.6, "atoms": ["Cl 1.40 4.12 1.89", "Cl -4.65 -0.71 0.01", "Cl 6.22 -0.71 0.01", "Si 1.97 3.58 0.00", "Cl 3.96 3.95 -0.15", "Cl 1.64 1.57 -0.16", "Cl -1.53 -1.47 -0.44", "Cl -3.88 -3.84 -0.44", "Cl 1.11 -4.09 -0.54", "Cl -1.25 4.40 -0.55", "Si -3.42 -1.94 -1.04", "Si 0.56 4.96 -1.33", "Si 0.56 -5.91 -1.33", "Cl 4.57 0.95 -2.31", "Cl -2.18 1.59 -2.48", "Cl 3.93 -3.18 -2.48", "Cl 1.24 -1.24 -2.72", "Cl -4.11 4.27 -2.72", "Cl -1.47 -3.89 -2.88", "Cl 1.06 2.00 -3.39", "Cl 3.52 4.46 -3.39", "Si -3.69 -1.67 -3.41", "Si -0.08 -5.27 -3.59", "Si -0.08 5.60 -3.59", "Si 2.57 -2.37 -3.80", "Si -2.98 2.94 -3.80", "Si -5.36 0.00 -3.89", "Si 5.51 0.00 -3.89", "Si 1.22 -3.88 -5.00", "Si -1.48 4.30 -5.00", "Si 3.88 -1.03 -5.19", "Si -4.32 1.64 -5.19", "Si -2.18 -1.48 -5.24", "Si 1.62 2.20 -5.37", "Si -0.26 -2.46 -6.28", "Si 2.52 0.35 -6.48"]}, "notes_on_the_results": {"doubts": ["The run reached its limit of time at 702 fs, and was stopped at 732, so more might yet have happened."]}, "run_times": ["r²SCAN relaxation in VASP (176 atoms): 1,213 s on 32 vCPUs (Intel Xeon).", "single points of a free atom or molecule in VASP, in several spin states (r²SCAN) (1 atoms): 32 s on 16 vCPUs (AMD EPYC).", "a leg of a r²SCAN trajectory in VASP, 6 runs (177 atoms): 1,246 to 7,393 s each on 32 vCPUs (AMD EPYC, Intel Xeon).", "single points in VASP (r²SCAN, r²SCAN+rVV10, PBEsol, RPBE), 2 runs (176 to 177 atoms): 410 to 513 s each on 32 vCPUs (Intel Xeon).", "single points of a free atom or molecule in VASP, in several spin states (r²SCAN, r²SCAN+rVV10, PBEsol, RPBE) (1 atoms): 54 s on 16 vCPUs (AMD EPYC).", "r²SCAN single point in VASP, with Bader's charges by critic2 (176 atoms): 303 s on 32 vCPUs (Intel Xeon).", "single points in VASP, with no result as it ran out of memory, 2 runs: 371 to 420 s each on 32 vCPUs (Intel Xeon).", "single points in VASP (r²SCAN, HSE06), 2 runs (176 to 177 atoms): 256 to 427 s each on 60 vCPUs (AMD EPYC).", "single points of a free atom or molecule in VASP, in several spin states (r²SCAN, HSE06) (1 atoms): 52 s on 16 vCPUs (AMD EPYC)."]}